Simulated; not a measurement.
{"material": "C2/c YNbO₄(010) on P6₃/mmc BN(0001)", "family": "junctions of semiconductors and insulators", "design": {"substrate": "BN", "film": "YNbO4", "fit": 1}, "method": "One abrupt interface between two stoichiometric slabs in vacuum, at 0 K, with the film strained to the substrate. Indices are on the axes of each space group's standard setting. Each crystal was relaxed beforehand in r²SCAN+rVV10 in VASP. The learned potential PET-MAD ranked its faces and endings, and with D3 chose the arrangement, and but for magnetic metals and some other magnets set the film's thinning and inner displacements and each slab's far face, which DFT holds as they are. r²SCAN+rVV10 in our DFT code (PAW, 480 eV, dipole correction) relaxed up to 6 Å on each side of the interface, and the same atoms of each slab alone, for up to three pairs of endings. The values are those of the pair with the highest work of separation less the cost of its two cuts, which is the potential's less what the bare slabs gain in DFT. Band edges are those of the unstrained bulk crystals in HSE06, plus any spin–orbit shift from r²SCAN in VASP, lined up by the atoms' potentials in each slab's middle, and followed to the interface along any field there.", "check_against_measurements": {"summary": "The valence offsets were compared with published measurements on 103 pairs, whatever face was measured, and the conduction offsets on 40, many of them derived from measured gaps. They were 0.91 and 0.93 eV off (root mean square). Half of the valence offsets were within 0.38 eV, but 19 missed by over 1 eV, and the worst by 3.9 eV. Sorted afterwards, those with a face that is said to be made neutral by a partly filled plane, or with a warning of a field, did no better than predicting no change, and those with a gap of over 6 eV were about 1.2 eV off. The work and the dipole are unchecked. About a fifth of the library was added after this comparison: most of its magnets, ordered alloys and semimetals, every crystal of over 24 atoms, and those with Pr, Nd or a noble gas.", "properties": {"valence offset": {"bar": "missed, with a mean error in a change of 0.92 eV, against a bar of 0.35 and 1.76 for predicting no change", "least_change_taken_as_resolved": "0.95 eV"}, "conduction offset": {"bar": "missed, with a mean error in a change of 0.70 eV, against a bar of 0.35 and 1.42 for predicting no change", "least_change_taken_as_resolved": "0.95 eV"}}}, "known_limit": "Our DFT code often warns that a k-mesh, which is shifted off Γ, lacks the crystal's symmetry. For 107 bulk crystals with that warning, the HSE06 gaps were within 0.1 eV of VASP's. Its effect on the slabs is untested.", "warnings": ["Nothing tests how far the two crystals would react in time, or whether this interface could be grown. Other faces, endings or oxygen contents can give very different values."], "substrate": {"formula": "BN", "space_group": "P6_3/mmc", "lattice_lengths_A": [2.502, 2.502, 6.471], "face": "(0001)", "cells_in_the_ending": 1, "outer_planes_before_relaxing": "BN, BN at 3.2 Å", "on_the_relaxed_bare_face": "each element's outermost atom lies at a depth of 0.0 Å for B and 0.0 Å for N", "hse06_gap_eV": 5.52, "r2scan_rvv10_gap_without_spin_orbit_coupling_eV": 4.72, "spin_orbit_coupling_included": false, "bare_ionisation_energy_eV": 6.58, "bare_electron_affinity_eV": 1.07}, "film": {"formula": "YNbO4", "space_group": "C2/c", "lattice_lengths_A": [7.042, 10.927, 5.073], "face": "(010)", "cells_in_the_ending": 1, "outer_planes_before_relaxing": "O₂, YNb at 1.0 Å, O₂ at 2.0 Å, O₂ at 2.7 Å", "on_the_relaxed_bare_face": "each element's outermost atom lies at a depth of 0.0 Å for O, 1.0 Å for Y and 1.1 Å for Nb", "note": "The lattice lengths are the unstrained crystal's, and the bare levels the strained film's.", "hse06_gap_eV": 5.18, "r2scan_rvv10_gap_without_spin_orbit_coupling_eV": 4.1, "spin_orbit_coupling_included": true, "bare_ionisation_energy_eV": 8.55, "bare_electron_affinity_eV": 3.37}, "fit": "2 cells of YNbO₄(010) on 10 of BN(0001), with [001] along [11-20], in 54.2 Å² and 216 atoms; the film is strained by +3.8% and −2.3% in the plane and −0.3% along its normal", "values": {"valence_offset_eV": -1.88, "conduction_offset_eV": -2.22, "work_of_separation_J_per_m2": 0.3, "shortest_distance_across_A": 2.92, "interface_dipole_eV": 0.09, "alignment": "staggered (type II), with the lower conduction edge in YNbO₄ and the higher valence edge in BN"}, "standard_errors": {}, "definitions": {"valence_offset_eV": "The film's valence edge less the substrate's.", "conduction_offset_eV": "The film's conduction edge less the substrate's.", "work_of_separation_J_per_m2": "The energy to part the interface into two relaxed slabs, with the film still strained.", "shortest_distance_across_A": "The shortest distance between an atom of the substrate and one of the film.", "interface_dipole_eV": "How far joining raises the film's levels against the substrate's, from where a common vacuum level puts them."}, "search": ["the learned potential PET-MAD, with D3's dispersion, relaxed 32 placings, and has a work of separation of 0.39 J/m² for this one", "BN ends, before relaxing and in one cell of its face, in BN, BN at 3.2 Å", "YNbO₄ ends, before relaxing and in one cell of its face, in O₂, YNb at 1.0 Å, O₂ at 2.0 Å, O₂ at 2.7 Å"], "other_endings": [], "bonding": "shortest distance across 2.92 Å (O–B, the film's atom first); contacts within 1.17 times their covalent radii and 0.7 Å of both atoms' shortest: none", "structure": {"cell_A": [[-5.005, 0.0, 0.0], [-1.251, -10.835, 0.0], [0.0, 0.0, 53.76]], "symbols": "B N B N B N B N B N B N B N B N B N B N B N B N B N B N B N B N B N B N B N B N B N B N B N B N B N B N B N B N B N B N B N B N B N B N B N B N B N B N B N B N B N B N B N B N B N B N B N B N B N B N B N B N B N B N B N B N B N B N B N B N O O Y Nb O O O O Nb Y O O O O Y Nb O O O O Nb Y O O O O Y Nb O O O O Nb Y O O O O Y Nb O O O O Nb Y O O O O Y Nb O O O O Nb Y O O O O Y Nb O O O O Nb Y O O O O Y Nb O O O O Nb Y O O O O Y Nb O O O O Nb Y O O", "substrate_atoms": 120, "positions_from_the_learned_potential_A": [[-4.99, -7.22, 6.71], [-3.74, -7.95, 6.71], [-3.76, -7.96, 10.04], [-5.01, -7.23, 10.04], [-5.0, -7.22, 13.4], [-3.75, -7.95, 13.4], [-3.75, -7.95, 16.64], [-5.0, -7.22, 16.64], [-4.98, -7.22, 20.01], [-3.73, -7.95, 20.0], [-3.71, -7.95, 23.33], [-4.97, -7.23, 23.32], [-2.49, -7.22, 6.71], [-1.23, -7.95, 6.71], [-1.26, -7.96, 10.04], [-2.51, -7.23, 10.04], [-2.5, -7.22, 13.4], [-1.25, -7.95, 13.4], [-1.25, -7.95, 16.64], [-2.5, -7.22, 16.64], [-2.48, -7.22, 20.01], [-1.23, -7.95, 20.0], [-1.21, -7.95, 23.32], [-2.46, -7.22, 23.31], [-3.74, -5.06, 6.71], [-2.49, -5.78, 6.71], [-2.51, -5.79, 10.04], [-3.76, -5.07, 10.04], [-3.75, -5.06, 13.4], [-2.5, -5.78, 13.4], [-2.5, -5.78, 16.64], [-3.75, -5.06, 16.64], [-3.73, -5.06, 20.01], [-2.48, -5.78, 20.0], [-2.46, -5.78, 23.35], [-3.71, -5.06, 23.33], [-4.99, -2.89, 6.71], [-3.74, -3.61, 6.71], [-3.76, -3.62, 10.04], [-5.01, -2.9, 10.04], [-5.0, -2.89, 13.4], [-3.75, -3.61, 13.4], [-3.75, -3.61, 16.64], [-5.0, -2.89, 16.64], [-4.98, -2.89, 20.0], [-3.73, -3.61, 20.0], [-3.71, -3.61, 23.31], [-4.96, -2.89, 23.28], [-1.23, -5.06, 6.71], [-4.99, -5.78, 6.71], [-5.01, -5.79, 10.04], [-1.26, -5.07, 10.04], [-1.25, -5.06, 13.4], [-5.0, -5.78, 13.4], [-5.0, -5.78, 16.64], [-1.25, -5.06, 16.64], [-1.23, -5.06, 20.01], [-4.98, -5.78, 20.01], [-4.96, -5.78, 23.34], [-1.21, -5.06, 23.38], [-2.49, -2.89, 6.71], [-1.23, -3.61, 6.71], [-1.26, -3.62, 10.04], [-2.51, -2.9, 10.04], [-2.5, -2.89, 13.4], [-1.25, -3.61, 13.4], [-1.25, -3.61, 16.64], [-2.5, -2.89, 16.64], [-2.48, -2.89, 20.0], [-1.23, -3.61, 20.0], [-1.21, -3.61, 23.34], [-2.46, -2.89, 23.31], [-3.74, -0.72, 6.71], [-2.49, -1.44, 6.71], [-2.51, -1.45, 10.04], [-3.76, -0.73, 10.04], [-3.75, -0.72, 13.4], [-2.5, -1.44, 13.4], [-2.5, -1.44, 16.64], [-3.75, -0.72, 16.64], [-3.73, -0.72, 20.0], [-2.48, -1.44, 19.99], [-2.46, -1.44, 23.32], [-3.72, -0.72, 23.28], [-1.23, -0.72, 6.71], [-4.99, -1.44, 6.71], [-5.01, -1.45, 10.04], [-1.26, -0.73, 10.04], [-1.25, -0.72, 13.4], [-5.0, -1.44, 13.4], [-5.0, -1.44, 16.64], [-1.25, -0.72, 16.64], [-1.23, -0.72, 20.0], [-4.98, -1.44, 19.99], [-4.96, -1.45, 23.29], [-1.21, -0.72, 23.31], [-3.74, -9.39, 6.71], [-2.49, -10.11, 6.71], [-2.51, -10.12, 10.04], [-3.76, -9.4, 10.04], [-3.75, -9.39, 13.4], [-2.5, -10.11, 13.4], [-2.5, -10.11, 16.64], [-3.75, -9.39, 16.64], [-3.73, -9.39, 20.0], [-2.48, -10.11, 19.99], [-2.46, -10.11, 23.32], [-3.71, -9.39, 23.33], [-1.23, -9.39, 6.71], [-4.99, -10.11, 6.71], [-5.01, -10.12, 10.04], [-1.26, -9.4, 10.04], [-1.25, -9.39, 13.4], [-5.0, -10.11, 13.4], [-5.0, -10.11, 16.64], [-1.25, -9.39, 16.64], [-1.23, -9.39, 20.0], [-4.98, -10.11, 19.99], [-4.97, -10.12, 23.29], [-1.21, -9.39, 23.29], [-3.06, -3.57, 47.05], [-0.53, -0.41, 47.05], [-4.3, -1.99, 46.04], [-2.11, -4.7, 45.98], [-0.82, -3.43, 45.2], [-2.77, -0.56, 45.21], [-0.22, -0.61, 44.36], [-3.37, -3.37, 44.36], [-5.24, -10.12, 43.65], [-1.79, -2.0, 43.34], [-2.82, -0.14, 42.49], [-0.77, -3.86, 42.49], [-0.45, -1.16, 41.61], [-3.14, -2.83, 41.6], [-2.11, -4.7, 40.72], [-4.3, -2.0, 40.42], [-3.09, -0.68, 39.66], [-0.5, -3.31, 39.66], [-3.0, -3.31, 38.95], [-0.59, -0.68, 38.95], [-1.8, -2.0, 38.18], [-5.24, -10.12, 37.89], [-0.64, -2.83, 37.0], [-2.95, -1.16, 37.0], [-3.26, -3.87, 36.16], [-0.33, -0.12, 36.16], [-4.3, -2.0, 35.27], [-2.11, -4.7, 34.98], [-0.9, -3.39, 34.21], [-2.69, -0.6, 34.21], [-0.19, -0.6, 33.5], [-3.4, -3.39, 33.5], [-5.24, -10.12, 32.74], [-1.8, -2.0, 32.44], [-2.83, -0.12, 31.56], [-0.76, -3.87, 31.56], [-0.45, -1.15, 30.66], [-3.14, -2.84, 30.66], [-2.11, -4.7, 29.84], [-4.3, -1.99, 29.5], [-3.05, -0.67, 28.79], [-0.54, -3.32, 28.8], [-3.1, -3.26, 27.94], [-0.5, -0.72, 27.94], [-1.8, -1.99, 27.19], [-5.23, -10.12, 27.11], [-0.86, -3.13, 26.11], [-2.74, -0.86, 26.1], [-3.68, -8.99, 47.05], [-1.15, -5.83, 47.05], [-4.92, -7.41, 46.04], [-2.73, -10.12, 45.98], [-1.44, -8.85, 45.2], [-3.39, -5.98, 45.21], [-0.84, -6.03, 44.36], [-4.0, -8.79, 44.36], [-4.61, -4.7, 43.65], [-2.42, -7.41, 43.34], [-3.45, -5.55, 42.49], [-1.39, -9.27, 42.49], [-1.07, -6.58, 41.61], [-3.77, -8.25, 41.6], [-2.73, -10.12, 40.72], [-4.92, -7.41, 40.42], [-3.72, -6.1, 39.66], [-1.13, -8.72, 39.66], [-3.63, -8.72, 38.95], [-1.21, -6.1, 38.95], [-2.42, -7.41, 38.18], [-4.61, -4.7, 37.89], [-1.26, -8.25, 37.0], [-3.58, -6.58, 37.0], [-3.89, -9.28, 36.16], [-0.95, -5.54, 36.16], [-4.92, -7.41, 35.27], [-2.73, -10.12, 34.98], [-1.53, -8.81, 34.21], [-3.32, -6.01, 34.21], [-0.81, -6.01, 33.5], [-4.03, -8.81, 33.5], [-4.61, -4.7, 32.74], [-2.42, -7.41, 32.44], [-3.45, -5.54, 31.56], [-1.39, -9.29, 31.56], [-1.08, -6.57, 30.67], [-3.76, -8.26, 30.66], [-2.73, -10.12, 29.84], [-4.93, -7.41, 29.51], [-3.68, -6.09, 28.8], [-1.16, -8.74, 28.79], [-3.71, -8.69, 27.94], [-1.13, -6.14, 27.96], [-2.42, -7.41, 27.2], [-4.62, -4.7, 27.13], [-1.47, -8.52, 26.11], [-3.37, -6.28, 26.12]], "relaxed_positions_A": [[-4.99, -7.22, 6.71], [-3.74, -7.95, 6.71], [-3.76, -7.96, 10.04], [-5.01, -7.23, 10.04], [-5.0, -7.22, 13.4], [-3.75, -7.95, 13.4], [-3.75, -7.95, 16.64], [-5.0, -7.22, 16.64], [-4.98, -7.22, 19.97], [-3.73, -7.94, 19.97], [-3.72, -7.94, 23.28], [-4.97, -7.22, 23.29], [-2.49, -7.22, 6.71], [-1.23, -7.95, 6.71], [-1.26, -7.96, 10.04], [-2.51, -7.23, 10.04], [-2.5, -7.22, 13.4], [-1.25, -7.95, 13.4], [-1.25, -7.95, 16.64], [-2.5, -7.22, 16.64], [-2.48, -7.22, 19.97], [-1.23, -7.94, 19.96], [-1.22, -7.95, 23.28], [-2.47, -7.22, 23.28], [-3.74, -5.06, 6.71], [-2.49, -5.78, 6.71], [-2.51, -5.79, 10.04], [-3.76, -5.07, 10.04], [-3.75, -5.06, 13.4], [-2.5, -5.78, 13.4], [-2.5, -5.78, 16.64], [-3.75, -5.06, 16.64], [-3.73, -5.06, 19.97], [-2.48, -5.78, 19.97], [-2.47, -5.78, 23.31], [-3.72, -5.05, 23.3], [-4.99, -2.89, 6.71], [-3.74, -3.61, 6.71], [-3.76, -3.62, 10.04], [-5.01, -2.9, 10.04], [-5.0, -2.89, 13.4], [-3.75, -3.61, 13.4], [-3.75, -3.61, 16.64], [-5.0, -2.89, 16.64], [-4.98, -2.89, 19.96], [-3.73, -3.61, 19.96], [-3.72, -3.61, 23.25], [-4.97, -2.89, 23.21], [-1.23, -5.06, 6.71], [-4.99, -5.78, 6.71], [-5.01, -5.79, 10.04], [-1.26, -5.07, 10.04], [-1.25, -5.06, 13.4], [-5.0, -5.78, 13.4], [-5.0, -5.78, 16.64], [-1.25, -5.06, 16.64], [-1.23, -5.06, 19.97], [-4.98, -5.78, 19.97], [-4.97, -5.78, 23.3], [-1.22, -5.06, 23.33], [-2.49, -2.89, 6.71], [-1.23, -3.61, 6.71], [-1.26, -3.62, 10.04], [-2.51, -2.9, 10.04], [-2.5, -2.89, 13.4], [-1.25, -3.61, 13.4], [-1.25, -3.61, 16.64], [-2.5, -2.89, 16.64], [-2.48, -2.89, 19.96], [-1.23, -3.61, 19.96], [-1.22, -3.61, 23.28], [-2.47, -2.89, 23.26], [-3.74, -0.72, 6.71], [-2.49, -1.44, 6.71], [-2.51, -1.45, 10.04], [-3.76, -0.73, 10.04], [-3.75, -0.72, 13.4], [-2.5, -1.44, 13.4], [-2.5, -1.44, 16.64], [-3.75, -0.72, 16.64], [-3.73, -0.72, 19.95], [-2.48, -1.44, 19.95], [-2.47, -1.44, 23.25], [-3.72, -0.72, 23.21], [-1.23, -0.72, 6.71], [-4.99, -1.44, 6.71], [-5.01, -1.45, 10.04], [-1.26, -0.73, 10.04], [-1.25, -0.72, 13.4], [-5.0, -1.44, 13.4], [-5.0, -1.44, 16.64], [-1.25, -0.72, 16.64], [-1.23, -0.72, 19.95], [-4.98, -1.44, 19.95], [-4.97, -1.45, 23.21], [-1.22, -0.72, 23.24], [-3.74, -9.39, 6.71], [-2.49, -10.11, 6.71], [-2.51, -10.12, 10.04], [-3.76, -9.4, 10.04], [-3.75, -9.39, 13.4], [-2.5, -10.11, 13.4], [-2.5, -10.11, 16.64], [-3.75, -9.39, 16.64], [-3.73, -9.39, 19.96], [-2.48, -10.11, 19.96], [-2.47, -10.11, 23.25], [-3.72, -9.39, 23.29], [-1.23, -9.39, 6.71], [-4.99, -10.11, 6.71], [-5.01, -10.12, 10.04], [-1.26, -9.4, 10.04], [-1.25, -9.39, 13.4], [-5.0, -10.11, 13.4], [-5.0, -10.11, 16.64], [-1.25, -9.39, 16.64], [-1.23, -9.39, 19.96], [-4.98, -10.11, 19.96], [-4.97, -10.12, 23.23], [-1.22, -9.39, 23.23], [-3.06, -3.57, 47.05], [-0.52, -0.41, 47.05], [-4.29, -1.99, 46.04], [-2.11, -4.7, 45.98], [-0.82, -3.43, 45.2], [-2.77, -0.56, 45.21], [-0.21, -0.61, 44.36], [-3.37, -3.37, 44.36], [-5.23, -10.12, 43.65], [-1.79, -1.99, 43.34], [-2.82, -0.13, 42.49], [-0.76, -3.85, 42.49], [-0.45, -1.16, 41.61], [-3.14, -2.83, 41.6], [-2.11, -4.7, 40.72], [-4.3, -1.99, 40.43], [-3.09, -0.68, 39.66], [-0.5, -3.3, 39.66], [-3.0, -3.3, 38.95], [-0.59, -0.68, 38.95], [-1.79, -1.99, 38.18], [-5.23, -10.12, 37.89], [-0.64, -2.83, 37.01], [-2.95, -1.16, 37.01], [-3.26, -3.86, 36.16], [-0.32, -0.12, 36.16], [-4.3, -1.99, 35.28], [-2.11, -4.7, 34.98], [-0.9, -3.39, 34.21], [-2.69, -0.6, 34.21], [-0.19, -0.59, 33.5], [-3.4, -3.39, 33.51], [-5.23, -10.12, 32.74], [-1.79, -1.99, 32.44], [-2.83, -0.12, 31.56], [-0.76, -3.87, 31.56], [-0.45, -1.14, 30.68], [-3.14, -2.84, 30.68], [-2.11, -4.7, 29.83], [-4.3, -1.99, 29.5], [-3.04, -0.67, 28.81], [-0.54, -3.32, 28.81], [-3.1, -3.27, 27.97], [-0.49, -0.72, 27.96], [-1.79, -2.0, 27.21], [-5.23, -10.12, 27.1], [-0.85, -3.12, 26.14], [-2.74, -0.88, 26.14], [-3.68, -8.98, 47.05], [-1.15, -5.83, 47.05], [-4.92, -7.41, 46.04], [-2.73, -10.12, 45.98], [-1.44, -8.85, 45.2], [-3.39, -5.97, 45.21], [-0.84, -6.03, 44.36], [-4.0, -8.79, 44.36], [-4.61, -4.7, 43.65], [-2.42, -7.41, 43.34], [-3.45, -5.55, 42.49], [-1.39, -9.27, 42.49], [-1.07, -6.57, 41.61], [-3.76, -8.25, 41.6], [-2.73, -10.12, 40.72], [-4.92, -7.41, 40.43], [-3.71, -6.1, 39.66], [-1.12, -8.72, 39.66], [-3.63, -8.72, 38.95], [-1.21, -6.1, 38.95], [-2.42, -7.41, 38.18], [-4.61, -4.7, 37.89], [-1.26, -8.25, 37.01], [-3.58, -6.57, 37.01], [-3.89, -9.28, 36.16], [-0.95, -5.54, 36.16], [-4.92, -7.41, 35.28], [-2.73, -10.12, 34.98], [-1.52, -8.81, 34.21], [-3.31, -6.01, 34.21], [-0.81, -6.01, 33.5], [-4.03, -8.81, 33.51], [-4.61, -4.7, 32.74], [-2.42, -7.41, 32.44], [-3.45, -5.54, 31.56], [-1.39, -9.28, 31.56], [-1.07, -6.56, 30.68], [-3.77, -8.26, 30.68], [-2.73, -10.12, 29.83], [-4.92, -7.41, 29.51], [-3.67, -6.09, 28.81], [-1.16, -8.74, 28.81], [-3.72, -8.69, 27.97], [-1.12, -6.13, 27.97], [-2.42, -7.41, 27.22], [-4.61, -4.7, 27.1], [-1.45, -8.52, 26.14], [-3.37, -6.3, 26.14]], "largest_force_eV_per_A": 0.055}, "run_times": ["structure search with the learned potential PET-MAD and D3 (216 atoms): 831 s on 16 vCPUs (AMD EPYC).", "r²SCAN+rVV10 potentials and edges of a bulk crystal in our DFT code, 2 runs (4 to 12 atoms): 3 to 5 s each on 16 vCPUs (AMD EPYC).", "HSE06 band edges of a bulk crystal in our DFT code, 2 runs (4 to 12 atoms): 4 to 24 s each on 16 vCPUs (AMD EPYC, Intel Xeon).", "r²SCAN+rVV10 relaxation of a slab in our DFT code, 3 runs (96 to 216 atoms): 34 to 376 s each on 16 vCPUs (AMD EPYC).", "r²SCAN+rVV10 single point of a slab in our DFT code, 3 runs (96 to 216 atoms): 22 to 102 s each on 16 vCPUs (AMD EPYC)."]}